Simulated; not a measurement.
{"formula": "SrPt2Al", "space_group": "R-3m", "property": "Bader charges", "method": {"name": "r²SCAN, with Bader's analysis of the density", "program": "our DFT code", "known_error": "In our tests on over 100 crystals, our DFT code's and VASP's mean charges of an element differed by 0.01 e in the median, and by about 0.3 e at most, in perchlorates, where our DFT code's match a calculation with all the electrons."}, "notes": ["Sites are numbered by element in the order of the structure's list, and are given only where an element's atoms differ by 0.05 e or more.", "A Bader charge is not an oxidation state: in a salt it's usually smaller, and in an alloy it also counts how the atoms share the space.", "Our own script averages the atoms' charges, and gives any maximum of the density on a bond between two like atoms of a non-metal or metalloid to those atoms.", "Electrons between the atoms, as in an electride, count as an atom's unless the density has a maximum there.", "The values leave out spin–orbit coupling."], "structure": {"cell": {"a": 5.726, "c": 24.248}, "sites": [["Sr", "3a", 0, 0, 0], ["Sr", "6c", 0, 0, 0.1395], ["Pt", "18h", 0.1661, 0.8339, 0.4127], ["Al", "3b", 0, 0, 0.5], ["Al", "6c", 0, 0, 0.3329]], "relaxed_in": "r²SCAN", "starting_structure": "a guess, made by putting other elements into another crystal's structure, and relaxing or resizing it with learned potentials"}, "values": {"mean_charges_e": {"Sr": 1.36, "Pt": -1.6, "Al": 1.84}, "charges_of_unlike_sites_e": {"Sr1": 1.4, "Sr2": 1.34, "Al1": 1.5, "Al2": 2.0}, "mean_basin_volumes_Å3": {"Sr": 17.1, "Pt": 26.0, "Al": 7.3}}, "ground_state": {"method": "r²SCAN", "program": "our DFT code", "energy_above_hull_meV_per_atom": 6, "magnetic_order": "none"}, "run_times": {"this_property": ["Our DFT code, r²SCAN single point with Bader charges (12 atoms, 392 k-points): 29 s on 4 vCPUs (AMD EPYC)."]}}